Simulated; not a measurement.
{"solid": "NiP3", "about": "A crystal that was tested as a rival to conductors in their atomic layer deposition. It may be unstable, or no solid at these temperatures. It was relaxed from a database's structure, with no shaking. No other forms were searched, so this needn't be the lowest or the usual one.", "method": "Plane-wave PAW DFT, with no Hubbard U or spin–orbit coupling. rev-vdW-DF2 made the structures, and the other functionals are single points on those. Each energy had a search for lower electronic states, and is extrapolated to no smearing. optB88-vdW is close kin to rev-vdW-DF2, so their agreement shows little, and RPBE has no dispersion, which leaves layered and molecular crystals strained or unbound. Every functional's thermal terms come from rev-vdW-DF2's harmonic phonons (by phonopy), at a fixed volume, with no electronic, magnetic or configurational entropy. Melting, sublimation and other changes of phase are ignored.", "lab_check": "This sort of solid hasn't been checked against measurements here.", "formation_in_eV_an_atom": {"from": "solid Ni and black phosphorus", "static_energy": {"rev-vdW-DF2": -0.328, "r²SCAN+rVV10": -0.346, "optB88-vdW": -0.292, "RPBE": -0.31}, "agreement_on_that": "The methods agree on the sign, and range over 0.05 eV an atom, or 17% of their mean.", "enthalpy_at_298_K": {"rev-vdW-DF2": -0.328, "r²SCAN+rVV10": -0.345, "optB88-vdW": -0.291, "RPBE": -0.309}, "free_energy_at_200_°C": {"rev-vdW-DF2": -0.312, "r²SCAN+rVV10": -0.33, "optB88-vdW": -0.276, "RPBE": -0.293}, "free_energy_at_300_°C": {"rev-vdW-DF2": -0.309, "r²SCAN+rVV10": -0.326, "optB88-vdW": -0.273, "RPBE": -0.29}, "free_energy_at_400_°C": {"rev-vdW-DF2": -0.306, "r²SCAN+rVV10": -0.323, "optB88-vdW": -0.269, "RPBE": -0.287}}, "in_rev-vdW-DF2": {"space_group": "Im-3 (204)", "volume_in_Å³_an_atom": 14.99, "shortest_distances_in_Å": {"Ni–P": 2.282, "P–P": 2.243}, "structure": {"cell": {"a_Å": 6.779, "b_Å": 6.779, "c_Å": 6.779, "alpha": 109.471, "beta": 109.471, "gamma": 109.471}, "fractional_positions": "Ni 0.0000 0.0000 0.5000; Ni 0.5000 0.5000 0.5000; Ni 0.5000 0.0000 0.0000; Ni 0.0000 0.5000 0.0000; P 0.7880 0.6447 0.1433; P 0.4985 0.3553 0.1433; P 0.5015 0.6447 0.8567; P 0.1433 0.4985 0.3553; P 0.2120 0.3553 0.8567; P 0.1433 0.7880 0.6447; P 0.6447 0.8567 0.5015; P 0.8567 0.5015 0.6447; P 0.3553 0.1433 0.4985; P 0.8567 0.2120 0.3553; P 0.3553 0.8567 0.2120; P 0.6447 0.1433 0.7880"}, "phonons": {"atoms_in_the_supercell": 64, "highest_in_cm⁻¹_with_no_LO–TO_splitting": 416, "zero_point_energy_in_eV_an_atom": 0.052, "entropy_at_298_K_in_J/K_a_mole_of_formula_units": 85.3}}, "run_times": ["rev-vdW-DF2 relaxation of a crystal (16 atoms): 7 s on 16 vCPUs (AMD EPYC).", "rev-vdW-DF2 single point, with a search for lower electronic states (16 atoms): 14 s on 16 vCPUs (AMD EPYC).", "r²SCAN+rVV10 single point, with a search for lower electronic states (16 atoms): 22 s on 16 vCPUs (AMD EPYC).", "optB88-vdW single point, with a search for lower electronic states (16 atoms): 17 s on 16 vCPUs (AMD EPYC).", "RPBE single point, with a search for lower electronic states (16 atoms): 20 s on 16 vCPUs (AMD EPYC).", "rev-vdW-DF2 forces for phonopy's finite displacements, in the DFT code (64 atoms): 91 s on 16 vCPUs (AMD EPYC)."]}